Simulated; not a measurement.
{"formula": "RbCmSe2", "space_group": "R-3m", "property": "a calculation that gave no result", "of": {"calculation": "magnetocrystalline anisotropy", "settings": {"functional": "r2SCAN", "self-consistent": true}}, "method": {"name": "magnetocrystalline anisotropy, for the crystal as relaxed in r²SCAN+rVV10", "program": "dft"}, "notes": ["The remaining notes are on the crystal's structure and ground state.", "Nearly all the compounds of Cm from which the hull is built are copies of like elements' compounds, so a missing competing phase is likelier than usual.", "The gap in r²SCAN+rVV10 is typically 20 to 30% too narrow, by our tests.", "With spin–orbit coupling a gap in r²SCAN+rVV10 is usually too narrow, so it needn't be nearer the real one than the gap without.", "r²SCAN+rVV10 can choose the wrong magnetic order, or give one to a crystal that really has none."], "structure": {"cell": {"a": 4.285, "c": 23.696}, "sites": [["Rb", "3a", 0, 0, 0], ["Cm", "3b", 0, 0, 0.5], ["Se", "6c", 0, 0, 0.2337]], "relaxed_in": "r²SCAN+rVV10", "starting_structure": "a guess, made by putting other elements into another crystal's structure, with its cell estimated from like compounds, by learned potentials and a fit to DFT's volumes"}, "ground_state": {"method": "r²SCAN+rVV10", "program": "dft", "energy_above_hull_meV_per_atom": 0, "magnetic_order": "antiferromagnetic"}, "notes_on_the_results": {"notes": ["The anisotropy is not settled, since second variation fails for a 5f shell, and self-consistent runs alone aren't made for an order of so low a symmetry. The finest k-mesh has 36 points, with 142 empty bands and a smearing of 0.05 eV."]}, "run_times": {"this_calculation": ["r²SCAN single point with force-theorem magnetic anisotropy (8 atoms, 36 k-points, spin-polarised): 86 s on 4 vCPUs (Intel Xeon).", "pymatgen, Ewald sums of magnetic dipoles: 1 s on 4 vCPUs (AMD EPYC).", "Together these used 5.8 vCPU-minutes."]}}